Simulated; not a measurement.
{"property": "binding of a point defect to a dislocation", "host": "Cu", "host_structure": "fcc", "dislocation": "1/2⟨110⟩ 60° dislocation", "burgers_vector": "1/2⟨110⟩, 2.52 Å long", "line": "⟨110⟩", "glide_plane": "{111}", "defect": "Nb in place of Cu", "series": ["Substitutes for Cu, and its vacancy, at the 1/2⟨110⟩ 60° dislocation in Cu, by defect", "Nb in place of Cu at the dislocations of Cu, by dislocation", "Substitutional Nb at the 1/2⟨110⟩ 60° dislocation in fcc elements, by host"], "definition": "The defect's energy in the perfect crystal less that at its best place found at the core, each over the same cell without it, so that a positive value means attraction. The defect is defined by the atoms added and removed, and may take any shape.", "cell": "A periodic cell of 630 atoms, 7.6 Å long along the line, has two straight dislocations of opposite sign. Each lies 22 Å from the nearest other, and the cell was strained to cancel its mean normal stresses across the line, which leaves shear stresses of up to 0.9 GPa. Like dislocations repeat every 38 Å on a glide plane, which makes a split or spread core narrower than a lone one. One dislocation takes the defect.", "method": "Plane-wave PAW DFT in our DFT code, at 0 K, with no vibrations or spin–orbit coupling. Every run has a cutoff of 330 eV (the middle of its fade, and below the program's default for many elements), with our DFT code's larger frozen core for Cu, and Gaussian smearing of 0.25 eV. PBEsol relaxed the structures, at its own lattice. The values in r²SCAN and RPBE are single points on those, scaled to each one's own volume. Each supercell's energy follows our DFT code's search for lower electronic states, magnetic ones included. The reference is a perfect supercell of 243 atoms with the same length along the line. Forces are under 0.02 eV/Å, with the atoms over 10 Å across the line from the defect held, on a 1×1×2 k-mesh that is shifted by a quarter step. Half-shifted meshes of 2×3×8 and 3×3×8 in the two cells, run from the same moments with no new search, change PBEsol's binding by -0.03 eV, which is added to each method's value. They also decide between places within 0.08 eV.", "search": "At the core the learned potential PET-MAD made 42 relaxations, from unlike sites and from random leaps. DFT relaxed 4 structures: the lowest of those and some sites picked for their strain or bonding. The perfect crystal was searched likewise, with 1 in DFT.", "known_errors": "This kind of calculation narrowly missed its check against measurements. r²SCAN gave 9 of 13 bindings within a factor of 1.5 (median error 18%), while H in Al, N in Fe, O in Ta and Ag in Al were 36 to 70% too weak. Differences between like cases had 13 of 16 signs right, but a median error of 53%, where 50% was allowed. That covers only the hosts Al, Fe, Ni, Cu, Ag, Ta and W. In a test with embedded-atom potentials, this cell bound a vacancy 15% more strongly in Al and 26% more strongly in Cu than a cell over twice as wide. In 5 DFT repeats, a line at least half as long again changed the binding by 0.015 eV (3%) on average. In 11 random cases, a search twice as wide and from another seed changed none by over 0.03 eV (3%). On nine bindings in Al, Cu, Mo and W, eight of them in smaller cells, r²SCAN in VASP differed by 0.012 eV (2%) on average, and by at most 0.035 eV (9%). On 27 in Al, Nb and Ta it differed by 0.029 eV (4%) on average, and most for Fe, whose moments differed too: by 0.12 eV (14%) in Ta, and by 0.23 eV in Nb, where our DFT code found no binding. In 58 tests of r²SCAN, PBEsol and RPBE on small cells, these settings gave forces within 0.5% of those at 600 eV with the default cores.", "binding_energy_eV": {"PBEsol": 0.32, "r²SCAN": 0.31, "RPBE": 0.22}, "agreement": "All find attraction. They span 0.10 eV, or 35% of their mean size.", "by_place": {"about": "PBEsol's binding at each unlike place that it relaxed, on the relaxations' mesh, plus the finer meshes' change of the best place's binding. So the other rows can be 0.1 eV off.", "columns": ["x from the core's middle (Å)", "y", "the clean site's volume (% over the crystal's)", "nearest atoms", "binding (eV)"], "rows": [[-3.2, 1.2, 5.9, "13 Cu at 2.54–2.91 Å", 0.32], [-1.0, 1.2, 4.6, "13 Cu at 2.54–3.09 Å", 0.27], [15.7, -0.4, -0.2, "12 Cu at 2.55–2.60 Å", 0.01, "between the dislocations"], [-3.3, -0.8, -2.9, "13 Cu at 2.49–3.09 Å", -0.29]]}, "structures_in_PBEsol": {"about": "Of the main states. Atoms are given in Å from the guest, with z along the line, and at the core y normal to {111}. The crystal's nearest neighbours are 2.52 Å apart. A Löwdin charge depends on its basis, and suits only a comparison of the two places.", "clean_core": {"atoms_unlike_the_crystal's_by_common_neighbour_analysis_in_2.52_ang_of_line": {"hcp": 6, "other": 5}}, "at_the_core": {"ang_from_the_core's_middle": 3.5, "side": "away from the extra half-plane (stretched)", "clean_site's_Voronoi_volume_percent_over_the_crystal's": 5.9, "nearest_atoms": "13 Cu at 2.54–2.91 Å", "ang_off_its_site": 0.03, "host_atoms_that_moved_over_0.3_bonds": 0, "Lowdin_charge_e": -0.49, "moment_added_to_the_cell_muB": 0.0, "atoms": ["Nb 0.00 0.00 0.00", "Cu -0.07 -2.20 1.25", "Cu -0.03 -0.01 -2.55", "Cu -0.03 0.00 2.55", "Cu -0.07 -2.19 -1.34", "Cu -0.81 2.13 -1.20", "Cu 1.55 2.10 0.11", "Cu -0.80 2.11 1.37", "Cu -2.39 0.12 -1.27", "Cu -2.39 0.11 1.28", "Cu 2.41 0.03 -1.26", "Cu 2.40 0.04 1.28", "Cu 1.97 -2.07 -0.05", "Cu -2.11 -2.00 -0.04", "Cu 1.47 2.02 -2.40", "Cu 1.48 2.03 2.63", "Cu -3.06 2.17 0.07"]}, "in_the_perfect_crystal": {"nearest_atoms": "12 Cu at 2.55–2.59 Å", "ang_off_its_site": 0.0, "host_atoms_that_moved_over_0.3_bonds": 0, "Lowdin_charge_e": -0.55, "moment_added_to_the_cell_muB": 0.0, "atoms": ["Nb 0.00 0.00 0.00", "Cu 0.00 0.00 -2.55", "Cu 0.00 0.00 2.56", "Cu -2.24 0.00 1.29", "Cu 2.24 0.00 -1.29", "Cu -2.24 0.00 -1.29", "Cu 2.24 0.00 1.29", "Cu 0.74 -2.11 -1.29", "Cu -0.75 2.11 1.29", "Cu -1.49 -2.12 0.00", "Cu 1.49 2.12 0.00", "Cu -0.74 2.12 -1.29", "Cu 0.74 -2.12 1.29", "Cu 1.45 2.05 2.52", "Cu -1.45 -2.05 -2.52", "Cu 1.45 2.05 -2.52", "Cu -1.45 -2.05 2.52", "Cu -2.91 2.06 0.00", "Cu 2.91 -2.06 0.00"]}}, "run_times": ["PBEsol relaxation of the host alone in the dipole's cell, with a search for lower electronic states, in our DFT code (630 atoms): 127 s on one H100.", "a search of a defect's sites and shapes, with the learned potential PET-MAD, 2 runs (243 to 630 atoms): 111 to 149 s each on 16 vCPUs (Intel Xeon).", "PBEsol relaxation of the defect in the dipole's cell, with a search for lower electronic states, in our DFT code, 4 runs (630 atoms): 132 to 140 s each on one H100.", "PBEsol single point of the host alone in the dipole's cell, on a finer mesh, in our DFT code (630 atoms): 132 s on one H100.", "PBEsol single point of the defect in the dipole's cell, on a finer mesh, in our DFT code, 2 runs (630 atoms): 322 to 348 s each on one H100.", "r²SCAN single point of the defect in the dipole's cell, with a search for lower electronic states, in our DFT code (630 atoms): 235 s on one H100.", "r²SCAN single point of the host alone in the dipole's cell, with a search for lower electronic states, in our DFT code (630 atoms): 168 s on one H200.", "RPBE single point of the defect in the dipole's cell, with a search for lower electronic states, in our DFT code (630 atoms): 145 s on one H100.", "RPBE single point of the host alone in the dipole's cell, with a search for lower electronic states, in our DFT code (630 atoms): 108 s on one H200.", "PBEsol relaxation of the host alone in the perfect supercell, with a search for lower electronic states, in our DFT code (243 atoms): 452 s on 16 vCPUs (AMD EPYC).", "PBEsol relaxation of the defect in the perfect supercell, with a search for lower electronic states, in our DFT code (243 atoms): 23 s on one H100.", "PBEsol single point of the host alone in the perfect supercell, on a finer mesh, in our DFT code (243 atoms): 25 s on one H100.", "PBEsol single point of the defect in the perfect supercell, on a finer mesh, in our DFT code (243 atoms): 26 s on one H100.", "r²SCAN single point of the defect in the perfect supercell, with a search for lower electronic states, in our DFT code (243 atoms): 34 s on one H100.", "r²SCAN single point of the host alone in the perfect supercell, with a search for lower electronic states, in our DFT code (243 atoms): 711 s on 16 vCPUs (AMD EPYC).", "RPBE single point of the defect in the perfect supercell, with a search for lower electronic states, in our DFT code (243 atoms): 23 s on one H100.", "RPBE single point of the host alone in the perfect supercell, with a search for lower electronic states, in our DFT code (243 atoms): 420 s on 16 vCPUs (AMD EPYC)."]}